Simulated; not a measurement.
{"property": "how strain changes a point defect's energies", "host": "polar orthorhombic HfO2", "formula": "HfO2", "defect": "Si on a site of Hf paired with Ta on a site of Hf", "symbol": "Si_Hf–Ta_Hf", "method": "Plane-wave PAW DFT, in a supercell of 144 sites with one k-point away from Γ, Gaussian smearing of 0.01 eV and no symmetry, at 0 K and without vibrations, dispersion or spin–orbit coupling. Each charge starts from its own lowest site, structure and spin, which a search of many sites, rebonded shapes and random moves had found in r²SCAN and HSE06, without strain and with an older build. HSE06 relaxed the atoms to 0.005 eV/Å without strain, and to 0.01 at each strain of the series. DD-r²SCAN and r²SCAN each moved the atoms again, without strain. Each method has its own lattice and elastic constants, and its cutoff's middle is 510 eV in HSE06, 570 eV in DD-r²SCAN and 570 eV in r²SCAN. DD-r²SCAN is a dielectric-dependent global hybrid on r²SCAN, whose 21.2% of exact exchange is the inverse of r²SCAN's optical permittivity. Each relaxed cell was searched for lower electronic states, with an open shell's net spin held. A strained one starts from the unstrained structure and magnetic order, so another form may come lower under strain. Dipoles come from the stress less the perfect supercell's, averaged over the defect's own symmetry. Charged formation energies have Kumagai and Oba's correction, with r²SCAN's static permittivity and its slope in the strain. Their dipoles take the band edge's own slope, in place of the program's estimated offset.", "known_error": "Against measurements, and as a share of their mean size, HSE06 missed the volumes of 12 dopants in Si, Ge, GaAs and diamond by 20% on average, the pressure shifts of 16 levels in Si, Ge, GaAs and InP by 19%, and the traceless dipoles of 6 defects in Si and diamond by 26%, with every clear sign right. Most of those levels' shifts are largely the band's own. No other host was checked, and so no oxide or nitride.", "definitions": "Strain and stress are positive in tension. The conventional cell's a lies along x and its b in the plane of x and y, and tensors are listed as xx, yy, zz, yz, xz and xy. The elastic dipole is minus the formation energy's slope in the strain, with the atoms' chemical potentials fixed. The relaxation volume is that energy's slope in the pressure, where 1 Å³ is 6.24 meV/GPa. It's the crystal's change of volume at a fixed number of sites. An atom's listed neighbours are only its nearest, and may leave out bonds that are over about a tenth longer. A charged defect's values depend on where its electrons go, and have the Fermi level tied to the valence band's top unless they name the conduction band. Where a strain splits either edge, dipoles and slopes take its mean, while the series takes the highest valence state and the lowest conduction one. Under biaxial strain the crystal is a film on the named plane with a free face, and under uniaxial stress a bar along the named direction with free sides, both by linear elasticity. The values hold only for the printed form and its copies under the host's symmetry. Any form on an unlike site or along an unlike bond wasn't strained, though it can lie close in energy and have slopes of the other sign.", "notes": ["By the search it can also take the charge -7, -6, -4, +2 and +3, at which it wasn't strained.", "All the methods share a supercell and k-point that needn't have the host's symmetry. Where an unpaired electron has nearly equal orbitals to choose from, that can pick one or turn the dipole.", "At a biaxial strain of -2% in HSE06, the charge +1 may have changed its form, as an atom moved 0.48 Å and its energy is 154 meV lower than the stresses account for."], "host_crystal": {"space_group": "Pca2_1", "a_b_c_Å": {"HSE06": [5.245, 5.034, 5.061], "DD-r²SCAN": [5.226, 5.017, 5.043], "r²SCAN": [5.246, 5.03, 5.059]}, "volume_per_atom_Å3": {"HSE06": 11.14, "DD-r²SCAN": 11.02, "r²SCAN": 11.12}, "bulk_modulus_GPa": {"HSE06": 222, "DD-r²SCAN": 235, "r²SCAN": 223}, "elastic_constants_in_HSE06_GPa": {"C11": 384, "C12": 146, "C13": 108, "C22": 425, "C23": 134, "C33": 416, "C44": 100, "C55": 93, "C66": 137}, "band_gap_eV": {"HSE06": 6.09, "DD-r²SCAN": 6.9, "r²SCAN": 4.94}, "gap_under_pressure_meV_per_GPa": {"HSE06": 8.8, "DD-r²SCAN": 11.3, "r²SCAN": 11.1}, "dipole_to_add_per_unit_charge_for_the_conduction_band_in_HSE06_eV": [-0.1, 2.9, 3.4, 0.0, 0.0, 0.0]}, "states": [{"charge": 1, "net_spin_μB": 0, "structure_in_HSE06": {"point_group_within_0.1_Å": "1", "in_words": "One Ta has 6 O at 1.91 to 2.11 Å and 1 O at 2.29 Å, and lies on a site of Hf, which in the perfect crystal has 7 neighbours at a mean 2.15 Å. One Si has 4 O at 1.65 to 1.70 Å, and lies 0.62 Å from a site of Hf, which in the perfect crystal has 7 neighbours at a mean 2.15 Å. The host's other largest moves are O by 0.64 Å, O by 0.44 Å and O by 0.35 Å.", "nearest_atoms_Å": ["Si 1.51 1.39 -0.09", "Ta -1.51 -1.40 0.09", "O 0.35 2.40 -0.69", "O 2.93 2.04 -0.68", "O 1.67 1.85 1.53", "O 1.79 0.02 -1.05", "O -0.76 -0.34 -1.31", "O -2.34 -3.02 -0.62", "O -2.87 -0.51 1.29", "O -0.34 -0.13 1.25", "O -0.96 -2.44 1.80", "O 0.22 -2.40 -0.57", "O -3.17 -0.44 -1.16"]}, "Bader_charges_and_volumes_in_HSE06": "Ta +3.12 e and 8.8 Å³; Si +3.27 e and 3.2 Å³; the perfect host's Hf +2.78 e and 9.7 Å³; the perfect host's O -1.39 e and 11.9 Å³", "elastic_dipole_eV": {"HSE06": [5.9, -7.0, -10.7, -4.8, 3.9, 4.6], "DD-r²SCAN": [4.9, -7.6, -11.1, -4.7, 3.8, 4.9], "r²SCAN": [5.5, -6.7, -10.4, -4.4, 3.7, 4.6]}, "relaxation_volume_Å3": {"HSE06": -2.5, "DD-r²SCAN": -3.0, "r²SCAN": -2.6}, "relaxation_volume_with_the_Fermi_level_at_the_conduction_band_Å3": {"HSE06": -1.1, "DD-r²SCAN": -1.2, "r²SCAN": -0.8}, "slopes_of_the_formation_energy": {"meV_per_%_of_biaxial_strain": {"(0 0 1)": {"HSE06": -51, "DD-r²SCAN": -39, "r²SCAN": -50}}, "meV_per_%_of_strain_under_uniaxial_stress": {"[1 0 0]": {"HSE06": -97, "DD-r²SCAN": -92, "r²SCAN": -94}}}}, {"charge": -1, "net_spin_μB": 0, "structure_in_HSE06": {"point_group_within_0.1_Å": "1", "in_words": "One Ta has 7 O at 1.93 to 2.19 Å, and lies on a site of Hf, which in the perfect crystal has 7 neighbours at a mean 2.15 Å. One Si has 3 O at 1.74 to 1.82 Å, and lies 0.48 Å from a site of Hf, which in the perfect crystal has 7 neighbours at a mean 2.15 Å. The host's other largest moves are O by 0.59 Å and O by 0.41 Å.", "nearest_atoms_Å": ["Si -1.24 1.40 -0.03", "Ta 1.24 -1.40 0.03", "O -2.16 2.77 -0.57", "O 0.34 1.96 -0.66", "O -0.86 1.95 1.66", "O 0.05 -0.83 -1.38", "O -0.03 -0.57 1.28", "O 0.46 -3.15 -0.49", "O 2.95 -2.37 -0.66", "O 2.33 -0.01 -1.17", "O 1.79 -2.44 1.82", "O 2.47 -0.09 1.27", "O -3.25 -0.31 -1.39"]}, "Bader_charges_and_volumes_in_HSE06": "Ta +3.07 e and 8.9 Å³; Si +1.88 e and 10.7 Å³", "elastic_dipole_eV": {"HSE06": [6.8, 7.0, -2.9, -3.7, 0.5, 0.8], "DD-r²SCAN": [7.8, 7.3, -3.2, -4.2, 0.5, 0.7], "r²SCAN": [7.1, 6.4, -2.9, -3.7, 0.5, 0.6]}, "relaxation_volume_Å3": {"HSE06": 2.5, "DD-r²SCAN": 2.6, "r²SCAN": 2.4}, "relaxation_volume_with_the_Fermi_level_at_the_conduction_band_Å3": {"HSE06": 1.1, "DD-r²SCAN": 0.7, "r²SCAN": 0.7}, "slopes_of_the_formation_energy": {"meV_per_%_of_biaxial_strain": {"(0 0 1)": {"HSE06": -155, "DD-r²SCAN": -170, "r²SCAN": -152}}, "meV_per_%_of_strain_under_uniaxial_stress": {"[1 0 0]": {"HSE06": -52, "DD-r²SCAN": -61, "r²SCAN": -57}}}}, {"charge": -2, "net_spin_μB": 1, "structure_in_HSE06": {"point_group_within_0.04_Å": "1", "in_words": "One Ta has 7 O at 1.99 to 2.34 Å, and lies 0.17 Å from a site of Hf, which in the perfect crystal has 7 neighbours at a mean 2.15 Å. One Si has 3 O at 1.75 to 1.82 Å, and lies 0.49 Å from a site of Hf, which in the perfect crystal has 7 neighbours at a mean 2.15 Å. The host's other largest moves are O by 0.57 Å and O by 0.44 Å. The largest moments, in μB, are 0.73 on Ta.", "nearest_atoms_Å": ["Si 0.23 1.36 1.17", "Ta -0.23 -1.36 -1.17", "O -0.65 2.75 0.62", "O 1.83 1.90 0.51", "O 0.65 1.94 2.85", "O 1.47 -0.88 -0.27", "O -1.74 -0.40 -0.24", "O 0.64 -3.09 -1.97", "O -0.72 -2.46 0.54", "O -1.29 -0.05 -2.59", "O -1.93 -2.49 -2.08", "O 1.32 -0.44 -2.66"]}, "Bader_charges_and_volumes_in_HSE06": "Ta +2.68 e and 10.7 Å³; Si +1.84 e and 10.9 Å³", "elastic_dipole_eV": {"HSE06": [6.4, 14.7, 6.5, -3.5, 0.7, -0.3], "DD-r²SCAN": [8.8, 14.1, 5.6, -4.8, 0.5, -0.5], "r²SCAN": [8.2, 11.3, 4.3, -5.1, 0.6, -1.2]}, "relaxation_volume_Å3": {"HSE06": 6.4, "DD-r²SCAN": 6.3, "r²SCAN": 5.6}, "relaxation_volume_with_the_Fermi_level_at_the_conduction_band_Å3": {"HSE06": 3.6, "DD-r²SCAN": 2.7, "r²SCAN": 2.0}, "slopes_of_the_formation_energy": {"meV_per_%_of_biaxial_strain": {"(0 0 1)": {"HSE06": -173, "DD-r²SCAN": -196, "r²SCAN": -170}}, "meV_per_%_of_strain_under_uniaxial_stress": {"[1 0 0]": {"HSE06": -11, "DD-r²SCAN": -35, "r²SCAN": -41}}}}], "levels": [{"transition": "(+1/-1)", "notes": ["These charges' lowest forms are different centres, on unlike sites, along unlike axes or with their parts exchanged. So this level and its shifts hold only if the defect can move from one to the other."], "above_the_valence_band_eV": {"HSE06": 4.83, "DD-r²SCAN": 5.36, "r²SCAN": 4.03}, "growth_of_its_distance_from_the_valence_band_meV_per_GPa": {"HSE06": 16, "DD-r²SCAN": 17, "r²SCAN": 16}, "growth_of_its_distance_from_the_conduction_band_meV_per_GPa": {"HSE06": -7, "DD-r²SCAN": -6, "r²SCAN": -5}}, {"transition": "(-1/-2)", "notes": ["These charges' lowest forms are different centres, on unlike sites, along unlike axes or with their parts exchanged. So this level and its shifts hold only if the defect can move from one to the other."], "above_the_valence_band_eV": {"HSE06": 5.15, "DD-r²SCAN": 5.55, "r²SCAN": 4.42}, "growth_of_its_distance_from_the_valence_band_meV_per_GPa": {"HSE06": 24, "DD-r²SCAN": 23, "r²SCAN": 20}, "growth_of_its_distance_from_the_conduction_band_meV_per_GPa": {"HSE06": -15, "DD-r²SCAN": -12, "r²SCAN": -8}}], "agreement_of_the_methods": "Each of the defect's volumes and slopes has 3 methods. Of the 16 that aren't close to zero, they agree on every sign, and their range is a median 18% of the largest size. They agree on the order of the charges' volumes.", "series_in_HSE06": {"hydrostatic_pressure": {"volume_change_%": [-1.5, 0.0, 1.5], "pressure_GPa": [3.48, 0.0, -3.15], "band_gap_eV": [6.121, 6.085, 6.062], "charge_+1": {"change_in_formation_energy_meV": [-69, 0, 33], "the_same_at_the_conduction_band_meV": [-33, 0, 10], "mean_distance_from_Ta_to_its_6_nearest_O_Å": [2.022, 2.025, 2.026], "mean_distance_from_Si_to_its_4_nearest_O_Å": [1.685, 1.675, 1.671]}, "charge_-1": {"change_in_formation_energy_meV": [48, 0, -55], "mean_distance_from_Ta_to_its_6_nearest_O_Å": [2.035, 2.041, 2.047], "mean_distance_from_Si_to_its_3_nearest_O_Å": [1.781, 1.785, 1.789]}, "charge_-2": {"change_in_formation_energy_meV": [124, 0, -128], "mean_distance_from_Ta_to_its_5_nearest_O_Å": [2.079, 2.079, 2.082], "mean_distance_from_Si_to_its_3_nearest_O_Å": [1.783, 1.794, 1.8]}, "(+1/-1)_between_different_centres_above_the_valence_band_eV": [4.885, 4.826, 4.783], "(-1/-2)_between_different_centres_above_the_valence_band_eV": [5.23, 5.154, 5.08]}, "biaxial_strain_on_(0 0 1)": {"strain_%": [-2.0, -1.0, 0.0, 1.0, 2.0], "stress_GPa": [-10.51, -5.04, 0.0, 4.52, 8.34], "volume_change_per_unit_strain": 1.42, "band_gap_eV": [6.093, 6.098, 6.085, 6.081, 6.102], "rise_of_the_valence_top_beyond_its_mean_slope_meV": [17, -2, 0, -3, -18], "charge_+1": {"change_in_formation_energy_meV": [-227, 16, 0, -89, -258], "the_same_at_the_conduction_band_meV": [-219, 29, 0, -93, -242], "mean_distance_from_Ta_to_its_6_nearest_O_Å": [2.032, 2.024, 2.025, 2.024, 2.01], "mean_distance_from_Si_to_its_4_nearest_O_Å": [1.8, 1.692, 1.675, 1.669, 1.665]}, "charge_-1": {"change_in_formation_energy_meV": [221, 139, 0, -168, -356], "mean_distance_from_Ta_to_its_6_nearest_O_Å": [2.033, 2.037, 2.041, 2.044, 2.047], "mean_distance_from_Si_to_its_3_nearest_O_Å": [1.789, 1.786, 1.785, 1.782, 1.779]}, "charge_-2": {"change_in_formation_energy_meV": [223, 155, 0, -183, -378], "mean_distance_from_Ta_to_its_5_nearest_O_Å": [2.068, 2.074, 2.079, 2.082, 2.083], "mean_distance_from_Si_to_its_3_nearest_O_Å": [1.8, 1.797, 1.794, 1.792, 1.789]}, "(+1/-1)_between_different_centres_above_the_valence_band_eV": [5.051, 4.888, 4.826, 4.787, 4.777], "(-1/-2)_between_different_centres_above_the_valence_band_eV": [5.156, 5.17, 5.154, 5.139, 5.132]}, "uniaxial_stress_along_[1 0 0]": {"strain_%": [-1.0, 0.0, 1.0], "stress_GPa": [-3.36, 0.0, 3.11], "volume_change_per_unit_strain": 0.54, "band_gap_eV": [6.071, 6.085, 6.102], "charge_+1": {"change_in_formation_energy_meV": [88, 0, -109], "the_same_at_the_conduction_band_meV": [74, 0, -92], "mean_distance_from_Ta_to_its_6_nearest_O_Å": [2.026, 2.025, 2.023], "mean_distance_from_Si_to_its_4_nearest_O_Å": [1.676, 1.675, 1.673]}, "charge_-1": {"change_in_formation_energy_meV": [43, 0, -62], "mean_distance_from_Ta_to_its_6_nearest_O_Å": [2.039, 2.041, 2.042], "mean_distance_from_Si_to_its_3_nearest_O_Å": [1.786, 1.785, 1.783]}, "charge_-2": {"change_in_formation_energy_meV": [-1, 0, -30], "mean_distance_from_Ta_to_its_5_nearest_O_Å": [2.076, 2.079, 2.085], "mean_distance_from_Si_to_its_3_nearest_O_Å": [1.798, 1.794, 1.784]}, "(+1/-1)_between_different_centres_above_the_valence_band_eV": [4.804, 4.826, 4.85], "(-1/-2)_between_different_centres_above_the_valence_band_eV": [5.11, 5.154, 5.186]}}, "run_times": ["HSE06 relaxation and search for lower states of the perfect supercell, in the DFT code (144 atoms): 43 s on one H200.", "HSE06 relaxation and search for lower states, in the DFT code, 4 runs (144 atoms): 43 to 47 s each on one H100.", "HSE06 relaxations and searches for lower states under strain of the perfect supercell, in the DFT code, 3 runs (144 atoms): 71 to 142 s each on one H200.", "HSE06 relaxations and searches for lower states under strain, in the DFT code, 3 runs (144 atoms): 292 to 356 s each on one H100.", "DD-r²SCAN relaxation and search for lower states of the perfect supercell, in the DFT code (144 atoms): 57 s on one H100.", "DD-r²SCAN relaxation and search for lower states, in the DFT code, 3 runs (144 atoms): 63 to 71 s each on one H100.", "r²SCAN relaxation and search for lower states of the perfect supercell, in the DFT code (144 atoms): 171 s on 16 vCPUs (AMD EPYC).", "r²SCAN relaxation and search for lower states, in the DFT code, 3 runs (144 atoms): 237 to 529 s each on 16 vCPUs (AMD EPYC 9755, Intel Xeon 6975P-C)."]}